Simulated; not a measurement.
{"subject": "Segregation of Al to the Σ7 (321)[-111] symmetric tilt boundary of Ir (fcc)", "series": ["Guests at the Σ7 (321)[-111] symmetric tilt boundary of Ir (fcc), in which the guest changes", "Al at the grain boundaries of Ir (fcc), in which the boundary changes", "Al at the Σ7 (321)[-111] symmetric tilt boundary of fcc metals, in which the host changes"], "method": "Plane-wave PAW r²SCAN, at a cutoff of 570 eV, with no spin–orbit coupling, zero-point energy or entropy. The periodic cell has 144 sites and one guest for every 0.83 nm² of the boundary, 8.6 Å from its images. Its size is fixed, and its second boundary, whose atoms are held, is 12.6 Å away. The learned potential PET-MAD proposed forms at the boundary from 22 starts. r²SCAN relaxed 7 of those forms, mostly the likeliest to be lowest. The perfect crystal, in a cell of 108 sites, was searched likewise. The starts had the guest both on sites and in holes, and an atom that it replaces goes to the perfect crystal. A guest beside a vacancy wasn't tried, and a large one may lie lower there. Relaxations ran to 0.015 eV/Å, looser than the program's default, on 5 k-points with a Gaussian smearing of 0.25 eV. Each energy is a single point on 29 k-points, at a smearing of 0.15 eV, with a search for lower electronic states, extrapolated to no smearing. In those the program solves a few k-points and interpolates to the rest, which isn't its default, and the search's trials take a coarser mesh. The other cells' meshes are about as dense. The other methods are such single points on r²SCAN's lowest structures, scaled to their own volume of Ir: PBEsol (330 eV, lengths × 0.9959) and RPBE (330 eV, lengths × 1.011). Neighbours are an element's atoms up to 1.25 times as far as its nearest. A segregation energy is a form's energy less that of the guest's lowest form in the perfect crystal, so a negative one means that the boundary binds it. Whether the guest would dissolve or precipitate isn't tested.", "known_errors": "In our tests on 14 cases in metals, twice the area moved the lowest segregation energy by 0.04 eV on average (6% of the mean size, and at most 0.20 eV), and the change in the work of separation by 0.05 eV on average (5% of the mean size, and at most 0.39 eV). Harder searches on other potentials found a form over 0.05 eV lower, in the bulk or at the boundary, in none of 40 random cases, and on the faces in 1 of 40.", "lab_check": "This sort missed its lab check, of segregation energies in metals. Differences between guests' enthalpies in one metal were off by 0.43 eV, or 139% of their measured size. The median of three of our higher-energy boundaries stood for a polycrystal. Ours is the lowest site's energy at 0 K, while a measurement is made hot, and averages over many sites.", "clean_boundary": {"method": "r²SCAN", "crystal": "fcc", "sigma": 7, "disorientation_deg": 38.21, "energy_J_m2": 1.521, "excess_volume_A": 0.28, "work_of_separation_J_m2": 4.77, "roomiest_hole_radius_A": 2.17, "roomiest_hole_radius_in_the_bulk_A": 1.92, "repeat_in_coincidence_cells": 1, "found_by": "A search of 1,725 trials on interatomic potentials, ranked by the learned PET-MAD, varied the grains' slide, the boundary's number of atoms and its repeat, at the crystal's composition. r²SCAN relaxed the lowest candidates, and this is the lowest of those that ended soundly, or the simplest that ties with it."}, "in_the_perfect_crystal": [{"form": "in place of Ir", "r²SCAN": {"site_without_the_guest": {"neighbours": "12 Ir at a mean 2.72 Å", "Voronoi_volume_A3": 14.2}, "guest_to_neighbours_A": {"Ir": [2.71, 2.71, 2.71, 2.71, 2.71, 2.71, 2.71, 2.71, 2.71, 2.71, 2.71, 2.71]}, "guest_Voronoi_volume_A3": 14.1, "largest_move_of_the_host_A": 0.01, "guest_Bader_charge_e": 2.32}}], "at_the_boundary": [{"form": "in place of Ir, 0.9 Å from the plane (the roomiest site)", "such_places_per_nm2": 7.23, "r²SCAN": {"site_without_the_guest": {"neighbours": "10 Ir at a mean 2.72 Å", "Voronoi_volume_A3": 15.6}, "guest_to_neighbours_A": {"Ir": [2.5, 2.52, 2.57, 2.63, 2.66, 2.8, 2.81, 2.88, 3.02, 3.06]}, "guest_Voronoi_volume_A3": 15.7, "largest_move_of_the_host_A": 0.13, "guest_Bader_charge_e": 2.22, "segregation_energy_eV": -0.08}}, {"form": "in place of Ir, 3.5 Å from the plane", "such_places_per_nm2": 7.23, "r²SCAN": {"site_without_the_guest": {"neighbours": "12 Ir at a mean 2.73 Å", "Voronoi_volume_A3": 14.4}, "guest_to_neighbours_A": {"Ir": [2.7, 2.71, 2.71, 2.71, 2.71, 2.71, 2.72, 2.72, 2.74, 2.74, 2.76, 2.77]}, "guest_Voronoi_volume_A3": 14.3, "largest_move_of_the_host_A": 0.04, "guest_Bader_charge_e": 2.3, "segregation_energy_eV": -0.02}}, {"form": "in place of Ir, 0.5 Å from the plane", "such_places_per_nm2": 7.23, "r²SCAN": {"site_without_the_guest": {"neighbours": "9 Ir at a mean 2.62 Å", "Voronoi_volume_A3": 14.7}, "guest_to_neighbours_A": {"Ir": [2.5, 2.53, 2.53, 2.58, 2.61, 2.62, 2.68, 2.7, 2.79]}, "guest_Voronoi_volume_A3": 14.5, "largest_move_of_the_host_A": 0.12, "guest_Bader_charge_e": 2.24, "segregation_energy_eV": 0.02}}, {"form": "in place of Ir, 2.0 Å from the plane", "such_places_per_nm2": 7.23, "r²SCAN": {"site_without_the_guest": {"neighbours": "12 Ir at a mean 2.78 Å", "Voronoi_volume_A3": 15.1}, "guest_to_neighbours_A": {"Ir": [2.62, 2.66, 2.67, 2.72, 2.73, 2.74, 2.75, 2.76, 2.78, 2.78, 2.9, 3.19]}, "guest_Voronoi_volume_A3": 15.1, "largest_move_of_the_host_A": 0.04, "guest_Bader_charge_e": 2.25, "segregation_energy_eV": 0.02}}, {"form": "in place of Ir, 2.5 Å from the plane", "such_places_per_nm2": 7.23, "r²SCAN": {"site_without_the_guest": {"neighbours": "11 Ir at a mean 2.70 Å", "Voronoi_volume_A3": 14.7}, "guest_to_neighbours_A": {"Ir": [2.62, 2.63, 2.65, 2.68, 2.69, 2.7, 2.71, 2.73, 2.74, 2.75, 2.76]}, "guest_Voronoi_volume_A3": 14.7, "largest_move_of_the_host_A": 0.04, "guest_Bader_charge_e": 2.28, "segregation_energy_eV": 0.08}}, {"form": "in place of Ir, 1.4 Å from the plane", "such_places_per_nm2": 7.23, "r²SCAN": {"site_without_the_guest": {"neighbours": "11 Ir at a mean 2.73 Å", "Voronoi_volume_A3": 15.2}, "guest_to_neighbours_A": {"Ir": [2.52, 2.62, 2.65, 2.65, 2.69, 2.71, 2.74, 2.75, 2.8, 2.95, 2.96]}, "guest_Voronoi_volume_A3": 15.1, "largest_move_of_the_host_A": 0.16, "guest_Bader_charge_e": 2.22, "segregation_energy_eV": 0.12}}, {"form": "in place of Ir, 3.0 Å from the plane (the tightest site)", "such_places_per_nm2": 7.23, "r²SCAN": {"site_without_the_guest": {"neighbours": "12 Ir at a mean 2.70 Å", "Voronoi_volume_A3": 14.0}, "guest_to_neighbours_A": {"Ir": [2.62, 2.63, 2.67, 2.67, 2.69, 2.69, 2.7, 2.7, 2.72, 2.72, 2.74, 2.8]}, "guest_Voronoi_volume_A3": 13.8, "largest_move_of_the_host_A": 0.05, "guest_Bader_charge_e": 2.33, "segregation_energy_eV": 0.16}}], "lowest_form": {"segregation_energy_eV": {"r²SCAN": -0.08, "PBEsol": -0.18, "RPBE": -0.13}, "agreement": "The methods agree on the sign. In r²SCAN, PBEsol and RPBE the boundary binds the guest. They span 0.10 eV, or 56% of the largest."}, "cohesion": {"method": "The cell is parted at the weakest cut that was found for the clean boundary (others may be as weak) by 13 Å of vacuum, with a dipole correction, and relaxed. The change in the work of separation is the guest's energy on the faces less that in its lowest form at the boundary (Rice and Wang's measure), so a positive one strengthens it and a negative one embrittles it. This is ideal brittle parting, with no plasticity, and it matters only as far as the guest gathers there. r²SCAN relaxed 4 of the potential's forms on the faces. Some places that would also draw an added Ir atom out of the perfect crystal aren't counted for an added guest.", "lab_check": "This sort passed its lab check, of the sign of a guest's effect on cohesion in metals. Most of those measurements are loose, and the size of the change is unchecked.", "with_the_guest_in_its_lowest_form_on_or_just_under_either_face": {"form": "in place of Ir, in the outermost plane of a face", "r²SCAN": {"site_without_the_guest": {"neighbours": "6 Ir at a mean 2.62 Å"}, "guest_to_neighbours_A": {"Ir": [2.54, 2.57, 2.57, 2.68, 2.68, 2.7]}, "largest_move_of_the_host_A": 0.05, "guest_Bader_charge_e": 1.76, "change_in_work_function_eV": -0.09, "segregation_energy_eV": -1.01}, "change_in_work_of_separation_eV_per_guest": {"r²SCAN": -0.93, "PBEsol": -1.01, "RPBE": -0.71}, "at_this_coverage": {"r²SCAN": {"J_m2": -0.18, "percent_of_the_clean_work": -3.8}}, "agreement": "The methods agree on the sign. In r²SCAN, PBEsol and RPBE it lowers the work of separation of the boundary. They span 0.30 eV, or 30% of the largest."}, "with_the_guest_left_where_that_cut_finds_it": {"form": "in place of Ir, 0.4 Å beneath the outermost plane of a face, though open to the vacuum", "r²SCAN": {"site_without_the_guest": {"neighbours": "8 Ir at a mean 2.67 Å"}, "guest_to_neighbours_A": {"Ir": [2.59, 2.68, 2.68, 2.7, 2.71, 2.74, 2.74, 2.75]}, "largest_move_of_the_host_A": 0.06, "guest_Bader_charge_e": 1.97, "change_in_work_function_eV": -0.12, "segregation_energy_eV": -0.5}, "change_in_work_of_separation_eV_per_guest": {"r²SCAN": -0.42, "PBEsol": -0.43, "RPBE": -0.3}, "at_this_coverage": {"r²SCAN": {"J_m2": -0.08, "percent_of_the_clean_work": -1.7}}, "agreement": "The methods agree on the sign. In r²SCAN, PBEsol and RPBE it lowers the work of this parting, which isn't the easiest. They span 0.13 eV, or 30% of the largest."}}, "structure": {"about": "The lowest form at the boundary, relaxed in r²SCAN, in Å, from the guest outwards. The boundary is normal to z.", "cell": [[8.88, -4.153, 0.0], [2.22, 8.306, 0.0], [0.0, 0.0, 25.233]], "atoms": "Al 0.00 0.00 0.00; Ir 1.40 1.62 1.29; Ir 0.29 -2.48 0.30; Ir -1.93 1.67 0.25; Ir -2.02 -0.09 -1.69; Ir 0.22 -1.56 -2.14; Ir -0.89 -1.33 2.29; Ir 2.46 -1.22 -0.59; Ir 0.24 1.10 -2.65; Ir 0.25 2.94 -0.61; Ir 2.47 1.38 -1.16; Ir -0.87 1.32 2.74; Ir 1.32 -0.13 3.26; Ir -1.95 -2.75 -1.13; Ir -3.19 0.03 1.71; Ir 3.46 0.03 1.72; Ir -1.98 2.57 -2.17; Ir 2.43 -0.40 -3.18; Ir 1.36 -2.80 2.76; Ir -3.06 -2.49 1.35; Ir -4.19 -1.23 -0.60; Ir -4.19 1.39 -1.14; Ir 0.22 -4.24 -1.66; Ir -1.99 -1.87 -3.69; Ir 3.62 -2.50 1.34; Ir -1.01 -4.16 1.70; Ir -2.11 4.19 -0.09; Ir 2.44 -3.05 -2.66; Ir 1.33 2.54 3.77; Ir 2.34 -4.12 -0.08; Ir -2.00 0.80 -4.24; Ir -3.08 2.90 2.22; Ir 0.22 -0.68 -4.73; Ir -0.89 -0.43 4.81; Ir 0.22 3.76 -3.19; Ir 4.66 -0.10 -1.67; Ir 2.44 2.27 -3.69; Ir 4.72 1.67 0.27; Ir 3.58 2.91 2.21; Ir -3.11 -1.62 3.80; Ir -0.89 4.02 3.28; Ir -4.24 -0.40 -3.20; Ir -0.89 -3.11 4.32; Ir -3.11 1.06 4.28; Ir 0.21 -3.36 -4.24; Ir 3.55 -1.60 3.79; Ir 0.23 1.99 -5.24; Ir 3.55 1.06 4.28; Ir 1.33 -1.91 5.32; Ir -0.89 2.24 5.31; Ir 1.32 0.77 5.85; Ir -4.22 2.27 -3.70; Ir 2.45 -2.17 -5.22; Ir -2.00 3.47 -4.75; Ir -1.98 5.25 -2.67; Ir 2.43 0.49 -5.77; Ir 4.66 0.79 -4.23; Ir 3.55 -4.28 3.27; Ir 2.46 -5.72 -2.17; Ir -1.99 -1.01 -6.25; Ir 1.33 -4.58 4.80; Ir -3.11 3.72 4.81; Ir -3.08 5.51 2.76; Ir -4.21 -2.18 -5.23; Ir -3.11 -0.71 6.36; Ir -2.01 -3.67 -5.77; Ir -4.23 0.48 -5.78; Ir 2.44 -4.83 -4.74; Ir 0.23 -2.48 -6.77; Ir -0.88 -2.19 6.85; Ir -2.00 1.67 -6.77; Ir 0.22 0.19 -7.30; Ir 3.54 -0.71 6.36; Ir 1.33 3.44 6.36; Ir 2.45 3.16 -6.25; Ir -0.90 0.46 7.40; Ir 3.54 -3.39 5.85; Ir -0.90 4.92 5.86; Ir -3.10 1.96 6.84; Ir -5.33 -1.91 5.31; Ir 4.66 -1.01 -6.26; Ir 3.55 1.96 6.84; Ir 1.33 -1.03 7.88; Ir 2.44 -1.29 -7.81; Ir 0.22 2.86 -7.81; Ir 1.32 -3.69 7.39; Ir 4.67 1.67 -6.76; Ir -0.89 3.12 7.87; Ir 1.33 1.65 8.38; Ir 2.44 -3.96 -7.30; Ir -2.00 4.34 -7.30; Ir 2.43 1.37 -8.33; Ir -4.22 -1.29 -7.81; Ir -2.01 -2.79 -8.34; Ir -2.01 -0.12 -8.83; Ir -3.12 4.61 7.39; Ir -3.11 -2.50 8.38; Ir 3.56 -2.50 8.38; Ir -4.23 1.37 -8.34; Ir -3.11 0.17 8.92; Ir 0.22 -1.59 -9.33; Ir -0.89 -1.31 9.43; Ir 3.55 0.18 8.92; Ir -0.89 -3.98 8.92; Ir 0.21 -4.27 -8.83; Ir -2.00 2.56 -9.34; Ir 0.19 1.07 -9.85; Ir 4.65 -0.12 -8.83; Ir 3.55 -5.18 7.87; Ir -0.90 1.36 9.96; Ir -3.11 2.85 9.43; Ir 1.32 -2.80 9.95; Ir 3.55 2.85 9.43; Ir 1.32 -0.13 10.45; Ir 2.41 -3.08 -9.85; Ir 2.42 -0.48 -10.40; Ir 0.20 3.67 -10.40; Ir -1.89 -1.73 -10.92; Ir 2.44 -5.74 -9.34; Ir -0.90 4.03 10.45; Ir -4.24 -0.48 -10.40; Ir 1.33 2.55 10.95; Ir -2.03 5.22 -9.85; Ir 2.55 2.42 -10.92; Ir -2.06 0.78 -11.27; Ir -3.11 -1.60 10.95; Ir 3.55 -1.60 10.95; Ir 0.16 -3.37 -11.27; Ir -3.12 5.51 9.95; Ir 3.54 -4.28 10.45; Ir -0.92 -3.08 11.47; Ir -4.11 2.42 -10.92; Ir -3.14 1.07 11.47; Ir 3.52 1.07 11.47; Ir -0.91 -0.48 12.02; Ir 4.60 0.78 -11.27; Ir 1.27 0.78 -12.34; Ir 1.44 -1.73 12.54; Ir -0.78 2.42 12.54; Ir 1.31 -4.63 12.02; Ir -3.13 3.67 12.02; Ir 3.49 -3.37 -12.34; Ir -0.95 4.94 -12.34; Ir -5.22 -1.73 12.54"}, "run_times": ["relaxations with the learned potential PET-MAD, which propose the guest's sites, 3 runs (108 to 144 atoms): 101 to 161 s each on 16 vCPUs (AMD EPYC, Intel Xeon).", "r²SCAN relaxation, 3 runs (108 to 109 atoms): 135 to 451 s each on 8 vCPUs (AMD EPYC).", "r²SCAN single point, with a search for lower electronic states, in the DFT code, 10 runs (108 to 144 atoms): 302 to 4,136 s each on 16 vCPUs (AMD EPYC, Intel Xeon).", "PBEsol stresses of the perfect crystal, for its lattice, in the DFT code (1 atoms): 5 s on 16 vCPUs (AMD EPYC).", "PBEsol single point, with a search for lower electronic states, in the DFT code, 2 runs (108 atoms): 139 to 180 s each on 8 vCPUs (AMD EPYC).", "RPBE stresses of the perfect crystal, for its lattice, in the DFT code (1 atoms): 5 s on 16 vCPUs (AMD EPYC).", "RPBE single point, with a search for lower electronic states, in the DFT code, 2 runs (108 atoms): 145 to 211 s each on 8 vCPUs (AMD EPYC).", "r²SCAN relaxation, 2 runs (144 atoms): 478 to 1,364 s each on 16 vCPUs (AMD EPYC, Intel Xeon).", "r²SCAN relaxation, 12 runs (144 atoms): 16 to 27 s each on one H100.", "PBEsol single point, with a search for lower electronic states, in the DFT code, 3 runs (144 atoms): 21 to 29 s each on one H100.", "PBEsol single point, with a search for lower electronic states, in the DFT code, 2 runs (144 atoms): 26 to 38 s each on one H200.", "RPBE single point, with a search for lower electronic states, in the DFT code, 3 runs (144 atoms): 26 to 33 s each on one H100.", "RPBE single point, with a search for lower electronic states, in the DFT code, 2 runs (144 atoms): 22 to 40 s each on one H200.", "r²SCAN relaxation (144 atoms): 23 s on one H200.", "r²SCAN single point, with a search for lower electronic states, in the DFT code (144 atoms): 102 s on one H200.", "r²SCAN single point, with a search for lower electronic states, in the DFT code, 2 runs (144 atoms): 106 to 110 s each on one H100."]}